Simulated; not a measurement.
{"formula": "LiUVO6", "space_group": "P-1", "property": "effective masses", "method": {"name": "r²SCAN without spin–orbit coupling or phonons, as the bare bands' conductivity masses, averaged over each edge's carriers at 300 K", "program": "The DFT code and BoltzTraP2 26.3.1"}, "notes": ["A carrier's mass is the harmonic mean over directions.", "The distance to the next band is the least at one k-point, among the states within 0.1 eV of the edge.", "A density-of-states mass gives the effective density of states at 300 K, and can lie under the conductivity mass where a band isn't parabolic.", "Values are capped at 50 mₑ. A heavier mass is only rough, and the interpolation's noise can make it far too light.", "In reality an actinide's 5f bands are much changed by spin–orbit coupling and by correlation, which are left out, so the figures for any edge that is made of them are only a rough guide.", "Coordinates of k are in the reciprocal axes of the conventional cell.", "The remaining notes are on the crystal's structure and ground state.", "Where empty 5f levels set the gap, that in r²SCAN can be far narrower than a hybrid functional's, and we haven't tested it against measurement.", "With spin–orbit coupling a gap in r²SCAN is usually too narrow, so it needn't be nearer the real one than the gap without."], "caution": "Some of these results are doubtful; see the notes after them.", "structure": {"cell": {"a": 5.57, "b": 5.497, "c": 9.633, "alpha": 86.75, "beta": 79.38, "gamma": 84.64}, "sites": [["Li", "2i", 0.093, 0.5057, 0.2419], ["U", "1a", 0, 0, 0], ["U", "1h", 0.5, 0.5, 0.5], ["V", "2i", 0.3767, -0.0004, 0.2604], ["O", "2i", 0.1116, 0.7017, 0.064], ["O", "2i", 0.1501, 0.1537, 0.1803], ["O", "2i", 0.2127, 0.4791, 0.6215], ["O", "2i", 0.3019, 0.7187, 0.3376], ["O", "2i", 0.3606, 0.039, 0.8594], ["O", "2i", 0.4218, 0.1794, 0.388]], "relaxed_in": "r²SCAN", "starting_structure": "a guess, made by putting other elements into another crystal's structure, and relaxing or resizing it with learned potentials"}, "values": {"electron_mass_mₑ": "over 50", "electron_masses_by_direction_mₑ": {"at 4° from b": "over 50", "at 9° from [101]": "over 50", "at 27° from [10−1]": "over 50"}, "electron_density_of_states_mass_mₑ": 25, "effective_density_of_conduction_states_at_300_K_per_cm3": 3.2e+21, "conduction_bottom_at": "zone-boundary point k = (0.5, 0, 0.5)", "distance_to_the_next_conduction_band_eV": 0.04, "hole_mass_mₑ": 3.6, "hole_masses_by_direction_mₑ": {"at 24° from [11−1]": 2.7, "at 17° from [1−10]": 3.1, "at 2° from [011]": 7.2}, "hole_density_of_states_mass_mₑ": 3.8, "effective_density_of_valence_states_at_300_K_per_cm3": 1.9e+20, "valence_top_at": "zone-boundary point k = (0.5, 0.5, 0)", "distance_to_the_next_valence_band_eV": 0.01}, "ground_state": {"method": "r²SCAN", "program": "dft", "energy_above_hull_meV_per_atom": 0, "magnetic_order": "none"}, "notes_on_the_results": {"notes": ["Electrons, whose edge lies at the zone-boundary point k = (0.5, 0, 0.5): 84 mₑ at 4° from b, 180 at 9° from [101] and 520 at 27° from [10−1], with a harmonic mean of 160. Their density-of-states mass, with all bands and valleys, is 25.4 mₑ. At the edge's own wavevector, the next band lies 0.08 eV higher. Among the states within 0.1 eV of the edge, that vertical distance falls to about 0.04 eV.", "HSE06 puts the conduction bottom at Γ, so the electrons' masses may differ from these.", "With spin–orbit coupling the conduction bottom is at Γ, so the electrons' masses may differ from these."], "on_the_method": {"known_error": "We have no test on bands as narrow as its electrons' and holes', whose masses depend strongly on the functional, and whose real carriers often hop as small polarons."}}, "run_times": {"this_property": ["r²SCAN single point with band energies, 5 runs (18 atoms, 36 k-points): from 11 s (bands at 320 k-points) to 23 s (bands at 274 k-points) on 16 vCPUs, summing to 82 s.", "BoltzTraP2, band interpolation and Boltzmann transport (18 atoms, 11 bands, 628 irreducible k-points): 12 s on 4 vCPUs (AMD EPYC).", "Together these used 23 vCPU-minutes."]}}